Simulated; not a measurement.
{"what": "One F atom of 5 eV hits bare amorphous InGaZnO₄, along the normal, as an ion from a plasma would", "aimed_at": "a point 0.1 Å from the highest In atom", "series": "Other records change one of the energy, the projectile, the angle, the aim and the surface.", "method": "Born–Oppenheimer dynamics on r²SCAN forces from plane-wave PAW DFT in VASP, at a cutoff of 400 eV, with the PAW files O_GW_new, Zn_GW, In_d_GW, Ga_d_GW, H_GW and F_GW_new, the Γ point, Gaussian smearing of 0.08 eV and no dipole correction. Our script moved the atoms by velocity Verlet, with a varying time step. The slab was relaxed in r²SCAN, to forces of 0.04 eV/Å, and starts at rest, with no thermal or zero-point motion. The F arrives as a neutral atom with 5 eV far from the surface, and stands for an ion that has been neutralised on its way in. It starts spin-polarised, and the total spin is free to change. The atoms at the slab's back are on weak springs, with friction and a mass of at least 16 daltons, so that they take up the shock as a deep solid would. Atoms over 6.1 Å to the side of the first contact have a weaker friction, which takes up what would have spread sideways, unless the projectile has touched them or they're off their sites. Spin-polarised states are tried as atoms come loose. They're also tried every 70 steps while a bond is broken. From 77 fs on, up to 32 more trials come every four steps while a recoil of B, C, N, O, S, Se, Mo or W that has been torn from its bonds has no moment, or has come back with a high spin (when a lower one is tried), and up to 20 of them every ten steps while a bond is broken and there's no spin. A torn recoil counts as loose. If a trial's state is lower, and the atom or group that gains the moment is loose, that gets the difference back as motion, having been pulled back by too high a state. Otherwise the difference is lost. Whatever comes clear of the slab is taken out of the cell, and its energy is corrected for the rest of its way by calculating it and the slab apart. The run ends 60 fs after the last atom had 1 eV or was on its way out, or at a limit of time or steps. It goes on for up to 510 fs after the hardest collision while a halogen, or a projectile heavier than He, is driven in and most of the energy is potential, since it may then rebound. If a bond has changed, an atom other than H is over 2 Å from its place, or the slab has gained or lost an atom, it's then relaxed with its back held, which is a sudden quench.", "surface": "The slab was cut from a glass that the learned potential PET-MAD-S 1.6 quenched from the melt, and that r²SCAN+rVV10 relaxed to zero stress. Its lower part is held, and carries three split water molecules. That potential placed the water, and annealed the slab, and r²SCAN+rVV10 then chose among several forms. This is one patch of 1.2 nm² of one glass, whose sites differ from each other and from other patches'. For this impact it was repeated sideways, to 2 times the area. The cell is Ga₂₄In₂₄Zn₂₄O₁₀₂H₁₂, over 233 Å², and 11.4 Å thick. Here only 40 atoms count as its back, and the rest are free.", "known_errors": "This is one trajectory, and no yield or mean. The first collision changes smoothly with the aim and the energy, but what leaves and what damage stays can change wholly with a shift of a few tenths of an Å, as a real surface's vibrations would bring. The surface is undamaged, where one under a plasma is soon disordered. The electrons stay in their ground state, so an ion's neutralisation energy and any heating of the electrons are left out. Along the part of its path that lies no more than 1 Å outside the slab, Lindhard and Scharff's formula puts the projectile's loss to them at 0.2 eV (4% of its energy), which is only a rough guide for so slow an atom. The usual cells' sizes and frictions were tested with the learned potential NEP89 and a ZBL repulsion, on 780 impacts of Ar at 25 to 75 eV on 13 surfaces, against cells of about 800 to 1,500 atoms, which for the amorphous ones were wider but no deeper. The projectile's fate was the same in 97%, and the energy that it kept differed by a mean 0.4% of the impact's. Where either cell lost an atom off its top, both lost as many in about 70%. The counts of broken bonds differed by 28% of their mean. This sort of impact hasn't been checked against measurements.", "doubts": ["Some of these results are doubtful; see the notes after them."], "depths": "Depths count down from the host's top, which is the highest atom of its own elements in the slab at rest, outside any loose molecule, and are negative above that. Bonds are judged by distance.", "first_atoms_near_the_line_of_flight_in_r²SCAN": [{"atom": "O", "depth_Å": 0.0, "off_the_line_by_Å": 1.69, "bonded_to": "1 Ga and 1 In", "its_shortest_bond_Å": 1.78, "Bader_charge_e": -1.15}, {"atom": "In", "depth_Å": 1.18, "off_the_line_by_Å": 0.1, "bonded_to": "4 O", "its_shortest_bond_Å": 1.98, "Bader_charge_e": 1.8}, {"atom": "O", "depth_Å": 0.99, "off_the_line_by_Å": 1.87, "bonded_to": "1 Ga and 1 In", "its_shortest_bond_Å": 1.78, "Bader_charge_e": -1.18}, {"atom": "O", "depth_Å": 2.4, "off_the_line_by_Å": 1.75, "bonded_to": "2 In and 1 Zn", "its_shortest_bond_Å": 1.85, "Bader_charge_e": -1.24}], "outcome_in_r²SCAN": "The F is reflected, and keeps 0.58 eV (11.5% of its energy). Nothing else leaves within 182 fs. No bond is left broken or new.", "the_trajectory_in_r²SCAN": {"fs": 182, "steps": 89, "the_projectile's_greatest_depth_Å": -0.35, "its_closest_approaches_Å": {"Ga": 3.3, "In": 1.55, "O": 1.83}, "what_came_clear": [{"what": "F", "through": "the top", "clear_after_fs": 77, "kinetic_energy_far_away_eV": 0.58, "degrees_from_the_normal": 12, "turned_by_degrees": 168, "cost_of_the_rest_of_its_way_when_taken_out_eV": 0.58}], "greatest_kinetic_energy_of_one_of_the_slab's_atoms_eV": {"O": {"in_the_trajectory": 1.24, "from_a_head-on_collision_of_two_free_atoms": 4.96}, "In": {"in_the_trajectory": 1.96, "from_a_head-on_collision_of_two_free_atoms": 2.44}, "Ga": {"in_the_trajectory": 0.22, "from_a_head-on_collision_of_two_free_atoms": 3.37}, "Zn": {"in_the_trajectory": 0.08, "from_a_head-on_collision_of_two_free_atoms": 3.49}}, "where_the_energy_is_at_the_end_eV": {"the_motion_of_all_that_left": 0.58, "the_motion_of_all_that_stayed": 1.86, "potential_energy": 2.6, "taken_up_by_friction": 0.09, "lost_by_the_total's_error": -0.14}, "some_steps": {"columns": ["fs", "the projectile's depth, Å", "its kinetic energy, eV", "its nearest atom, Å", "the slab's kinetic energy, eV", "the potential energy, eV"], "rows": [[1.2, -2.46, 5.23, "O 2.99", 0.0, -0.24], [9.8, -1.83, 5.47, "O 2.49", 0.01, -0.5], [18.1, -1.2, 5.84, "O 2.05", 0.04, -0.91], [26.3, -0.59, 4.28, "In 1.76", 0.25, 0.42], [31.4, -0.36, 0.39, "In 1.55", 1.11, 3.5], [42.1, -0.7, 2.69, "In 2.09", 2.81, -0.51], [56.4, -1.34, 1.6, "O 2.83", 1.64, 1.82], [74.4, -1.99, 1.17, "O 3.38", 1.29, 2.61], [115.0, null, null, null, 2.13, 2.39], [155.7, null, null, null, 1.84, 2.66]]}}, "the_hardest_collision": {"about": "The step with the greatest force on the projectile, before anything had left. Its potential energy counts from the slab at rest and the projectile far away, and is a single point in each method on r²SCAN's structures.", "fs": 31.4, "depth_Å": -0.36, "nearest_atom": "In", "distance_Å": 1.55, "r²SCAN_force_eV_per_Å": 27.5, "the_projectile's_kinetic_energy_eV": 0.39, "potential_energy_eV": {"r²SCAN": 3.51, "r²SCAN+rVV10": 3.44, "PBEsol": 3.11, "RPBE": 4.05}, "the_methods'_spread": "0.94 eV, which is 19% of the impact's energy"}, "starting_structure": {"about": "36 atoms at and beneath the first contact, relaxed in r²SCAN. All places are in Cartesian Å, with x and y from the aim, and z from the host's top. The line of flight crosses x = y = 0 at z = -1.18.", "cell": [[-10.511, 10.751, 0.0], [-11.147, -10.751, 0.0], [0.0, 0.0, 25.4]], "r²SCAN_gap_on_these_k-points_eV": 2.0, "atoms": ["O -1.50 0.78 0.00", "O -2.44 3.76 -0.95", "O 1.87 0.12 -0.99", "In -0.09 -0.03 -1.18", "Ga -2.11 1.94 -1.21", "Ga -4.30 3.71 -1.34", "O -4.01 1.84 -1.58", "Zn -1.23 4.95 -1.62", "O 0.15 -5.13 -1.79", "O 0.47 5.62 -1.79", "O -3.46 -1.15 -2.03", "Zn -3.85 -2.99 -2.03", "O -0.68 -1.61 -2.40", "Ga -4.58 0.28 -2.41", "Zn -0.43 -3.44 -2.44", "O 4.51 -0.21 -2.57", "Ga 2.65 0.15 -2.59", "O -0.84 1.59 -2.60", "O -2.51 -4.27 -2.61", "Zn 1.52 -5.41 -3.12", "O 2.31 -1.43 -3.59", "In 4.35 -1.93 -3.80", "In -2.19 -1.06 -3.81", "O 2.20 1.46 -3.82", "O -3.83 0.30 -4.15", "O 0.50 -3.59 -4.20", "In 0.30 2.25 -4.23", "O 1.17 4.19 -4.57", "Ga 0.88 -1.83 -4.69", "O -2.85 -2.80 -4.96", "O -0.53 -0.60 -5.02", "Zn 3.63 1.45 -5.13", "O -2.43 2.41 -5.27", "O 0.16 2.05 -6.28", "O 1.62 -2.13 -6.38", "In -1.46 0.74 -6.59"]}, "notes_on_the_results": {"doubts": ["The total energy rose by up to 0.14 eV (3% of the impact's energy)."]}, "run_times": ["r²SCAN relaxation in VASP, 2 runs (186 atoms): 4,363 to 9,011 s each on 32 vCPUs (AMD EPYC).", "single points of a free atom or molecule in VASP, in several spin states (r²SCAN) (1 atoms): 80 s on 16 vCPUs (AMD EPYC).", "a leg of a r²SCAN trajectory in VASP, 9 runs (187 atoms): 6,740 to 21,425 s each on 32 vCPUs (AMD EPYC, Intel Xeon).", "single points in VASP (r²SCAN, r²SCAN+rVV10, PBEsol, RPBE), 2 runs (186 to 187 atoms): 1,738 to 2,376 s each on 32 vCPUs (AMD EPYC).", "single points of a free atom or molecule in VASP, in several spin states (r²SCAN, r²SCAN+rVV10, PBEsol, RPBE) (1 atoms): 267 s on 16 vCPUs (AMD EPYC).", "r²SCAN relaxation in VASP, after an impact (186 atoms): 7,044 s on 32 vCPUs (Intel Xeon).", "r²SCAN single point in VASP, with Bader's charges by critic2 (186 atoms): 1,355 s on 32 vCPUs (AMD EPYC)."]}